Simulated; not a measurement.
{"formula": "ScPtAl4Ge2", "space_group": "R-3m", "property": "Bader charges", "method": {"name": "r²SCAN, with Bader's analysis of the density", "program": "our DFT code", "known_error": "In our tests on over 100 crystals, our DFT code's and VASP's mean charges of an element differed by 0.01 e in the median, and by about 0.3 e at most, in perchlorates, where our DFT code's match a calculation with all the electrons."}, "notes": ["Sites are numbered by element in the order of the structure's list, and are given only where an element's atoms differ by 0.05 e or more.", "A Bader charge is not an oxidation state: in a salt it's usually smaller, and in an alloy it also counts how the atoms share the space.", "Our own script averages the atoms' charges, and gives any maximum of the density on a bond between two like atoms of a non-metal or metalloid to those atoms.", "Electrons between the atoms, as in an electride, count as an atom's unless the density has a maximum there.", "The values leave out spin–orbit coupling."], "structure": {"cell": {"a": 4.114, "c": 30.373}, "sites": [["Sc", "3a", 0, 0, 0], ["Pt", "3b", 0, 0, 0.5], ["Al", "6c", 0, 0, 0.1929], ["Al", "6c", 0, 0, 0.4171], ["Ge", "6c", 0, 0, 0.2818]], "relaxed_in": "r²SCAN", "starting_structure": "a guess, made by putting other elements into another crystal's structure, and relaxing or resizing it with learned potentials"}, "values": {"mean_charges_e": {"Sc": 1.59, "Pt": -4.53, "Al": 1.92, "Ge": -2.36}, "charges_of_unlike_sites_e": {"Al1": 1.99, "Al2": 1.84}, "mean_basin_volumes_Å3": {"Sc": 12.2, "Pt": 39.3, "Al": 7.5, "Ge": 33.5}}, "ground_state": {"method": "r²SCAN", "program": "our DFT code", "energy_above_hull_meV_per_atom": 0, "magnetic_order": "none"}, "run_times": {"this_property": ["Our DFT code, r²SCAN single point with Bader charges (8 atoms, 722 k-points): 19 s on 4 vCPUs (AMD EPYC)."]}}